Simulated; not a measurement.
{"material": "P6₃/mmc Ti₃Al(0001) on P-3m1 CaI₂(0001)", "family": "metals on semiconductors and insulators", "design": {"substrate": "CaI2", "film": "Ti3Al", "fit": 1}, "method": "One abrupt interface between two stoichiometric slabs in vacuum, at 0 K, with the film strained to the substrate. Indices are on the axes of each space group's standard setting. Each crystal was relaxed beforehand in r²SCAN+rVV10 in VASP. The learned potential PET-MAD ranked its faces and endings, and with D3 chose the arrangement, and but for magnetic metals and some other magnets set the film's thinning and inner displacements and each slab's far face, which DFT holds as they are. r²SCAN+rVV10 in our DFT code (PAW, 480 eV, dipole correction) relaxed up to 6 Å on each side of the interface, and the same atoms of each slab alone, for up to three pairs of endings. The values are those of the pair with the highest work of separation less the cost of its two cuts, which is the potential's less what the bare slabs gain in DFT. Band edges are those of the unstrained bulk crystals in HSE06, plus any spin–orbit shift from r²SCAN in VASP, lined up by the atoms' potentials in each slab's middle, and followed to the interface along any field there.", "check_against_measurements": {"summary": "The barriers were compared with published measurements on 249 pairs, whatever face was measured and with a pair's two barriers related by its measured gap, and were 0.45 eV off for electrons and 0.53 for holes (root mean square), with the largest misses on wide gaps. Their differences between two substrates under one metal beat predicting none, though for electrons only narrowly without the gaps of over 5 eV, but those between two metals on one substrate didn't: they were 0.44 eV off against 0.38, though 70% of those measured at 0.2 eV or more had the right sign. The works were compared with those of 62 pairs, mostly from liquid drops on ceramics or glass and then raised by 28% (the median by which the solid metals' calculated surface energies exceed their liquids' measured surface tensions), and were 0.76 J/m² too high on average, most of all on nitrides, SiC and diamond, and their differences were worse than predicting none (1.04 against 0.54 J/m²). The dipole is unchecked. Where two metals' barriers were calculated to differ by 0.65 eV or more, the measured difference was typically a third of that, so a ranking of metals is the calculation's, and may not hold in real contacts. The 25 electron barriers that were calculated at 0.6 eV or less, with 1.5 eV or more for holes, were 0.5 eV too low on average. About a fifth of the library was added after this comparison: most of its magnets, ordered alloys and semimetals, every crystal of over 24 atoms, and those with Pr, Nd or a noble gas. Eleven electron barriers with those metals, seven of them Cr's, were then 0.77 eV off, or 0.43 without Cr on BN, which was 2.2 eV too low. Three more were stopped unfinished.", "properties": {"electron barrier": {"bar": "missed, with an error in a change of substrate of 0.63 eV, against a bar of 0.40 and 1.31 for predicting no change", "least_change_taken_as_resolved": "0.65 eV"}, "hole barrier": {"bar": "missed, with an error in a change of substrate of 0.80 eV, against a bar of 0.40 and 1.71 for predicting no change", "least_change_taken_as_resolved": "0.8 eV"}}, "failed": {"a barrier's change between two metals on one substrate": "an error of 0.44 eV, against a bar of 0.40 and 0.38 for predicting no change", "work of separation": "an error in a change of 1.04 J/m², against a bar of 0.45 and 0.54 for predicting no change"}}, "known_limit": "Against measurements of liquid metals on crystals with a gap, this method's works of separation did worse than predicting no change. They are those of ideal, clean faces, and can be many times the measured ones, above all on diamond, SiC and nitrides.", "warnings": ["Nothing tests how far the two crystals would react in time, or whether this interface could be grown. Other faces, endings or oxygen contents can give very different values."], "caution": "Some of these results are doubtful; see the notes after them.", "substrate": {"formula": "CaI2", "space_group": "P-3m1", "lattice_lengths_A": [4.473, 4.473, 6.988], "face": "(0001)", "cells_in_the_ending": 1, "outer_planes_before_relaxing": "I, Ca at 1.8 Å", "on_the_relaxed_bare_face": "each element's outermost atom lies at a depth of 0.0 Å for I and 1.8 Å for Ca", "hse06_gap_eV": 4.28, "r2scan_rvv10_gap_without_spin_orbit_coupling_eV": 3.91, "spin_orbit_coupling_included": true, "bare_ionisation_energy_eV": 6.77, "bare_electron_affinity_eV": 2.49}, "film": {"formula": "Ti3Al", "space_group": "P6_3/mmc", "lattice_lengths_A": [5.74, 5.74, 4.624], "face": "(0001)", "cells_in_the_ending": 1, "outer_planes_before_relaxing": "Ti₃Al, Ti₃Al at 2.3 Å", "on_the_relaxed_bare_face": "each element's outermost atom lies at a depth of 0.0 Å for Al and 0.2 Å for Ti", "note": "The lattice lengths are the unstrained crystal's, and the bare levels the strained film's.", "bare_work_function_eV": 4.21}, "fit": "4 cells of Ti₃Al(0001) on 7 of CaI₂(0001), with [2-1-10] along [5-4-10], in 121.3 Å² and 143 atoms; the film is strained by +3.1% and +3.1% in the plane and −1.6% along its normal", "values": {"electron_barrier_eV": 1.26, "hole_barrier_eV": 3.02, "work_of_separation_J_per_m2": 0.63, "shortest_distance_across_A": 2.84, "interface_dipole_eV": 0.46}, "standard_errors": {}, "definitions": {"electron_barrier_eV": "The substrate's conduction edge less the Fermi level.", "hole_barrier_eV": "The Fermi level less the substrate's valence edge.", "work_of_separation_J_per_m2": "The energy to part the interface into two relaxed slabs, with the film still strained.", "shortest_distance_across_A": "The shortest distance between an atom of the substrate and one of the film.", "interface_dipole_eV": "How far joining raises the film's levels against the substrate's, from where a common vacuum level puts them."}, "search": ["the learned potential PET-MAD, with D3's dispersion, relaxed 32 placings, and has a work of separation of 0.75 J/m² for this one", "CaI₂ ends, before relaxing and in one cell of its face, in I, Ca at 1.8 Å", "Ti₃Al ends, before relaxing and in one cell of its face, in Ti₃Al, Ti₃Al at 2.3 Å"], "other_endings": [], "bonding": "shortest distance across 2.84 Å (Ti–I, the film's atom first); contacts within 1.17 times their covalent radii and 0.7 Å of both atoms' shortest: Ti–I 14.8 per nm² at 2.84–3.22 Å, Al–Ca 2.5 per nm² at 3.12–3.13 Å, Ti–Ca 4.9 per nm² at 3.50–3.57 Å", "structure": {"cell_A": [[-2.236, 11.62, 0.0], [-8.945, -7.747, 0.0], [0.0, 0.0, 43.2]], "symbols": "I Ca I I Ca I I Ca I I Ca I I Ca I I Ca I I Ca I I Ca I I Ca I I Ca I I Ca I I Ca I I Ca I I Ca I I Ca I I Ca I I Ca I I Ca I I Ca I I Ca I I Ca I Ti Ti Ti Al Ti Ti Ti Al Ti Ti Ti Al Ti Ti Ti Al Ti Ti Ti Al Ti Ti Ti Al Ti Ti Ti Al Ti Ti Ti Al Ti Ti Ti Al Ti Ti Ti Al Ti Ti Ti Al Ti Ti Ti Al Ti Ti Ti Al Ti Ti Ti Al Ti Ti Ti Al Ti Ti Ti Al Ti Ti Ti Al Ti Ti Ti Al Ti Ti Ti Al Ti Ti Ti Al", "substrate_atoms": 63, "positions_from_the_learned_potential_A": [[-4.47, -2.58, 7.04], [-6.71, -3.88, 8.8], [-6.71, -1.29, 10.58], [-4.47, -2.58, 14.05], [-6.71, -3.87, 15.83], [-6.71, -1.29, 17.6], [-4.11, -3.03, 20.78], [-6.89, -3.82, 21.62], [-6.7, -1.28, 23.33], [-6.71, 1.29, 7.04], [-8.95, -0.0, 8.8], [-8.95, 2.58, 10.58], [-6.71, 1.29, 14.05], [-8.95, 0.0, 15.83], [-8.95, 2.58, 17.6], [-6.48, 1.85, 20.79], [-8.81, 0.16, 21.64], [-8.93, 1.69, 24.67], [-2.24, 1.29, 7.04], [-4.48, -0.0, 8.8], [-4.47, 2.58, 10.58], [-2.24, 1.29, 14.05], [-4.47, 0.0, 15.83], [-4.47, 2.58, 17.6], [-1.86, 1.54, 21.8], [-4.4, -0.17, 21.63], [-5.33, 1.93, 24.69], [-4.47, 5.16, 7.04], [-6.71, 3.87, 8.8], [-6.71, 6.46, 10.58], [-4.47, 5.16, 14.05], [-6.71, 3.87, 15.83], [-6.71, 6.46, 17.6], [-4.47, 5.18, 22.23], [-6.86, 4.5, 24.17], [-6.83, 7.55, 24.7], [-8.95, 5.16, 7.04], [-2.24, 11.62, 8.8], [-8.95, -5.16, 10.58], [-8.95, 5.16, 14.05], [0.0, 0.0, 15.83], [-8.95, -5.16, 17.6], [-8.92, 4.75, 21.8], [-8.93, -7.73, 23.99], [-8.15, -4.7, 24.68], [-8.95, -2.58, 7.04], [-2.24, 3.87, 8.8], [-2.24, 6.46, 10.58], [-8.95, -2.58, 14.05], [-2.24, 3.87, 15.83], [-2.24, 6.46, 17.6], [-9.52, -2.65, 20.79], [-2.69, 3.45, 24.16], [-1.23, 6.05, 24.69], [-2.24, 9.04, 7.04], [-4.48, 7.74, 8.8], [-2.24, -1.29, 10.58], [-2.24, 9.04, 14.05], [-4.47, 7.75, 15.83], [-2.24, -1.29, 17.6], [-2.6, 9.26, 21.8], [-3.85, 7.6, 24.16], [-3.0, -0.83, 24.67], [-7.14, 1.64, 36.05], [-5.06, 3.44, 36.05], [-4.54, 0.75, 36.06], [-7.82, 4.53, 36.16], [-6.16, 4.84, 33.88], [-8.36, 2.94, 33.88], [-8.91, 5.8, 33.88], [-5.58, 1.95, 33.81], [-7.21, 1.63, 31.57], [-5.02, 3.52, 31.57], [-4.48, 0.68, 31.57], [-7.81, 4.53, 31.57], [-6.14, 4.83, 29.33], [-8.35, 2.89, 29.28], [-8.9, 5.78, 29.3], [-5.55, 1.93, 29.28], [-7.14, 1.65, 27.02], [-4.99, 3.56, 27.08], [-4.4, 0.63, 27.06], [-7.79, 4.51, 27.14], [-6.02, -4.17, 36.05], [-3.94, -2.37, 36.05], [-5.66, 6.56, 36.06], [-6.7, -1.28, 36.16], [-5.04, -0.97, 33.88], [-7.24, -2.87, 33.88], [-7.79, -0.01, 33.88], [-6.69, 7.76, 33.81], [-6.1, -4.18, 31.57], [-3.91, -2.29, 31.57], [-5.6, 6.49, 31.57], [-6.69, -1.28, 31.57], [-5.04, -0.98, 29.26], [-7.26, -2.87, 29.26], [-7.78, -0.0, 29.26], [-4.48, -3.87, 29.28], [-6.19, -4.22, 27.06], [-3.93, -2.37, 27.02], [-5.59, 6.44, 27.08], [-6.7, -1.28, 27.03], [-2.67, 5.51, 36.05], [-9.53, -0.43, 36.05], [-9.01, -3.13, 36.06], [-3.34, 8.4, 36.16], [-1.69, 8.72, 33.88], [-3.89, 6.81, 33.88], [-4.44, 9.67, 33.88], [-10.05, -1.93, 33.81], [-2.74, 5.51, 31.57], [-9.5, -0.35, 31.57], [-8.96, -3.19, 31.57], [-3.34, 8.4, 31.57], [-1.71, 8.72, 29.3], [-3.91, 6.8, 29.32], [-2.24, -1.94, 29.28], [-10.04, -1.9, 29.28], [-2.8, 5.52, 27.08], [-9.5, -0.26, 27.06], [-9.01, -3.13, 27.02], [-3.37, 8.39, 27.14], [-1.55, -0.3, 36.05], [-8.42, -6.24, 36.05], [-10.13, 2.68, 36.06], [-2.23, 2.59, 36.16], [-0.57, 2.91, 33.88], [-2.77, 1.0, 33.88], [-3.32, 3.86, 33.88], [-11.17, 3.88, 33.81], [-1.62, -0.3, 31.57], [-8.38, -6.16, 31.57], [-10.08, 2.62, 31.57], [-2.22, 2.59, 31.57], [-9.49, -4.8, 29.28], [-2.76, 1.02, 29.3], [-3.32, 3.89, 29.32], [-11.17, 3.88, 29.35], [-1.55, -0.29, 27.12], [-8.41, -6.24, 27.12], [-10.12, 2.68, 27.12], [-2.22, 2.62, 27.13]], "relaxed_positions_A": [[-4.47, -2.58, 7.04], [-6.71, -3.88, 8.8], [-6.71, -1.29, 10.58], [-4.47, -2.58, 14.05], [-6.71, -3.87, 15.83], [-6.71, -1.29, 17.6], [-4.18, -2.88, 20.76], [-6.8, -3.84, 21.91], [-6.69, -1.29, 23.51], [-6.71, 1.29, 7.04], [-8.95, -0.0, 8.8], [-8.95, 2.58, 10.58], [-6.71, 1.29, 14.05], [-8.95, 0.0, 15.83], [-8.95, 2.58, 17.6], [-6.58, 1.69, 20.76], [-8.86, 0.08, 21.91], [-8.85, 1.77, 24.71], [-2.24, 1.29, 7.04], [-4.48, -0.0, 8.8], [-4.47, 2.58, 10.58], [-2.24, 1.29, 14.05], [-4.47, 0.0, 15.83], [-4.47, 2.58, 17.6], [-1.88, 1.54, 21.82], [-4.44, -0.1, 21.91], [-5.23, 1.92, 24.7], [-4.47, 5.16, 7.04], [-6.71, 3.87, 8.8], [-6.71, 6.46, 10.58], [-4.47, 5.16, 14.05], [-6.71, 3.87, 15.83], [-6.71, 6.46, 17.6], [-4.46, 5.17, 22.19], [-6.81, 4.44, 24.18], [-6.89, 7.47, 24.7], [-8.95, 5.16, 7.04], [-2.24, 11.62, 8.8], [-8.95, -5.16, 10.58], [-8.95, 5.16, 14.05], [0.0, 0.0, 15.83], [-8.95, -5.16, 17.6], [-8.9, 4.75, 21.82], [-8.93, -7.74, 24.04], [-8.26, -4.68, 24.71], [-8.95, -2.58, 7.04], [-2.24, 3.87, 8.8], [-2.24, 6.46, 10.58], [-8.95, -2.58, 14.05], [-2.24, 3.87, 15.83], [-2.24, 6.46, 17.6], [-9.34, -2.67, 20.76], [-2.65, 3.5, 24.18], [-1.26, 6.13, 24.69], [-2.24, 9.04, 7.04], [-4.48, 7.74, 8.8], [-2.24, -1.29, 10.58], [-2.24, 9.04, 14.05], [-4.47, 7.75, 15.83], [-2.24, -1.29, 17.6], [-2.61, 9.23, 21.82], [-3.92, 7.58, 24.17], [-2.97, -0.95, 24.7], [-7.14, 1.64, 36.07], [-5.06, 3.44, 36.07], [-4.54, 0.75, 36.08], [-7.82, 4.53, 36.18], [-6.16, 4.84, 33.9], [-8.36, 2.94, 33.9], [-8.91, 5.8, 33.9], [-5.58, 1.95, 33.83], [-7.22, 1.63, 31.59], [-5.03, 3.52, 31.59], [-4.49, 0.68, 31.59], [-7.81, 4.53, 31.59], [-6.15, 4.82, 29.34], [-8.34, 2.89, 29.29], [-8.9, 5.78, 29.31], [-5.55, 1.94, 29.32], [-7.08, 1.64, 27.05], [-4.99, 3.57, 27.12], [-4.42, 0.63, 27.1], [-7.8, 4.5, 27.15], [-6.03, -4.17, 36.07], [-3.95, -2.37, 36.07], [-5.66, 6.56, 36.08], [-6.7, -1.28, 36.18], [-5.04, -0.97, 33.9], [-7.25, -2.87, 33.9], [-7.79, -0.01, 33.9], [-6.7, 7.76, 33.83], [-6.1, -4.18, 31.59], [-3.91, -2.29, 31.59], [-5.61, 6.49, 31.59], [-6.7, -1.28, 31.59], [-5.04, -0.98, 29.27], [-7.26, -2.87, 29.27], [-7.78, 0.0, 29.27], [-4.48, -3.88, 29.32], [-6.18, -4.2, 27.1], [-3.97, -2.41, 27.05], [-5.58, 6.43, 27.12], [-6.7, -1.28, 27.05], [-2.67, 5.51, 36.07], [-9.54, -0.43, 36.07], [-9.02, -3.13, 36.08], [-3.35, 8.4, 36.18], [-1.69, 8.72, 33.9], [-3.89, 6.81, 33.9], [-4.44, 9.67, 33.9], [-10.05, -1.93, 33.83], [-2.74, 5.51, 31.59], [-9.5, -0.35, 31.59], [-8.96, -3.19, 31.59], [-3.34, 8.4, 31.59], [-1.71, 8.72, 29.3], [-3.92, 6.81, 29.34], [-2.26, -1.95, 29.28], [-10.05, -1.9, 29.32], [-2.81, 5.52, 27.12], [-9.48, -0.27, 27.1], [-9.03, -3.08, 27.05], [-3.37, 8.4, 27.14], [-1.55, -0.3, 36.07], [-8.42, -6.24, 36.07], [-10.13, 2.68, 36.08], [-2.23, 2.59, 36.18], [-0.57, 2.91, 33.9], [-2.77, 1.0, 33.9], [-3.32, 3.86, 33.9], [-11.17, 3.88, 33.83], [-1.63, -0.3, 31.59], [-8.38, -6.16, 31.59], [-10.08, 2.62, 31.59], [-2.22, 2.59, 31.59], [-9.49, -4.79, 29.29], [-2.76, 1.02, 29.31], [-3.31, 3.89, 29.34], [-11.17, 3.88, 29.39], [-1.54, -0.3, 27.17], [-8.43, -6.24, 27.17], [-10.12, 2.7, 27.17], [-2.21, 2.62, 27.14]], "largest_force_eV_per_A": 0.022}, "notes_on_the_results": {"warnings": ["The joined cell has rearranged, moving an atom of Ca in CaI₂ by 1.5 Å, and another search could end elsewhere."]}, "run_times": ["structure search with the learned potential PET-MAD and D3 (143 atoms): 177 s on 16 vCPUs (AMD EPYC).", "r²SCAN+rVV10 potentials and edges of a bulk crystal in our DFT code (3 atoms): 3 s on 16 vCPUs (AMD EPYC).", "HSE06 band edges of a bulk crystal in our DFT code (3 atoms): 5 s on 16 vCPUs (AMD EPYC).", "r²SCAN+rVV10 relaxation of a slab in our DFT code, 3 runs (63 to 143 atoms): 46 to 774 s each on 16 vCPUs (AMD EPYC, Intel Xeon).", "r²SCAN+rVV10 single point of a slab in our DFT code (143 atoms): 519 s on 60 vCPUs (AMD EPYC).", "r²SCAN+rVV10 single point of a slab in our DFT code, 2 runs (63 to 80 atoms): 43 to 99 s each on 16 vCPUs (AMD EPYC, Intel Xeon)."]}